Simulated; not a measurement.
{"subject": "Diffusion of Rh's own atoms along the Σ7 (321)[-111] symmetric tilt boundary of Rh (fcc)", "series": ["Solutes and the host's own atoms diffusing along the Σ7 (321)[-111] symmetric tilt boundary of Rh (fcc), in which the moving element changes", "Diffusion of the host's own atoms along grain boundaries of Rh (fcc), in which the boundary changes", "Diffusion of the host's own atoms along the Σ7 (321)[-111] symmetric tilt boundary of metals, in which the host changes"], "method": "Plane-wave PAW r²SCAN, at a cutoff of 450 eV, with no spin–orbit coupling, zero-point energy, tunnelling or entropy. The periodic cell has 144 sites and one defect, 8.5 Å from its images. Its size is fixed, as are the atoms at its second boundary, 12.4 Å away. The perfect crystal's cell has 108 sites, and meshes that are about as dense. A learned potential proposed the defect's forms and the hops between them, some of several atoms at once, within about 4.5 Å of the boundary. An optimiser of ours then relaxed on r²SCAN's forces the forms that might be lowest, and the forms and saddles of the lowest routes, aiming at 0.03 eV/Å, on 5 k-points and with a Gaussian smearing of 0.25 eV. Those runs had no spin. Each relaxed hop was traced from end to end, in steps that move no atom by more than about 1 Å, so a short one may have no points but its ends and its top. No frequencies were calculated. Each energy is a single point on 29 k-points, with a search for lower electronic states, extrapolated from a smearing of 0.15 eV. There the program solves a few k-points and interpolates to the rest, and the search's trials take a coarser mesh. The other methods are such single points on r²SCAN's deciding structures, on 29 k-points, scaled to their own volume of Rh: PBEsol (360 eV, lengths × 0.9943) and RPBE (360 eV, lengths × 1.0142). Lengths, charges and moments are r²SCAN's. A route is a chain of hops that carries the defect on without end, at least partly along the named direction, and its migration barrier is its highest point over that defect's lowest form. An activation energy adds the cost of forming that defect, with the host's atoms taken from or given to the perfect crystal.", "known_errors": "In random cases without a gap, a second search, twice as hard and on another potential, changed the easiest direction's value by 0.03 eV on average (2% of the mean value), and by over 0.1 eV in 4 of 32, and the other direction's by 0.02 eV on average (1% of the mean value), and by over 0.1 eV in 3 of 32. In tests, mostly of metals' grain boundaries, a new search in a cell of about twice the area changed the easiest direction's value by 0.15 eV on average (8% of the mean value), and by over 0.1 eV in 7 of 12, and the other direction's by 0.13 eV on average (6% of the mean value), and by over 0.1 eV in 3 of 11. One ordered boundary or interface at 0 K isn't a real one, which is more disordered and has many routes.", "lab_check": "This sort missed its lab check, of activation energies in metals. Differences between guests in one metal were off by 0.41 eV, or 148% of their measured size. Differences between metals' self-diffusion were off by 0.50 eV, or 54% of their measured size. Most guests' measurements are of the triple product, which includes segregation, and were compared with the route's top over the guest in the perfect crystal. The median of three of our higher-energy boundaries stood for a polycrystal. Each was taken in its easiest direction, though a real polycrystal needs the harder ones too.", "clean_boundary": {"method": "r²SCAN", "crystal": "fcc", "sigma": 7, "disorientation_deg": 38.21, "energy_J_m2": 1.349, "excess_volume_A": 0.25, "work_of_separation_J_m2": 4.01, "roomiest_hole_radius_A": 2.13, "roomiest_hole_radius_in_the_bulk_A": 1.9, "repeat_in_coincidence_cells": 1, "found_by": "A search of 1,778 trials on interatomic potentials, ranked by the learned PET-MAD, varied the grains' slide, the boundary's number of atoms and its repeat, at the crystal's composition. r²SCAN relaxed the lowest candidates, and this is the lowest of those that ended soundly, or the simplest that ties with it."}, "in_the_perfect_crystal": [{"defect": "the Rh vacancy", "searched": {"PET-MAD": {"starts": 5, "forms": 1, "paths": 1}, "r²SCAN": {"forms": 1, "paths": 1}}, "forms": [{"form": "A", "emptiest_Rh_site_before_it_was_emptied": {"neighbours_A": {"Rh": [2.69, 2.69, 2.69, 2.69, 2.69, 2.69, 2.69, 2.69, 2.69, 2.69, 2.69, 2.69]}, "next_atom_beyond_those_A": 3.8, "Voronoi_volume_A3": 13.7}, "nearest_atom_to_that_site_now_A": 2.64, "over_the_lowest_form_eV": {"r²SCAN": 0.0}}], "formation_energy_eV": {"r²SCAN": 1.81, "PBEsol": 2.05, "RPBE": 1.69}, "main_hops": [{"hop": 1, "between_forms": ["A", "A"], "atoms_that_move_A": [["Rh", 2.6]], "Rh_at_the_top": {"neighbours_A": {"Rh": [2.46, 2.46, 2.46, 2.46, 2.9, 2.9, 2.9, 2.9]}, "next_atom_beyond_those_A": 3.53, "Voronoi_volume_A3": 17.2, "Bader_charge_e": 0.08}, "top_over_its_two_ends_eV": {"r²SCAN": [1.89, 1.89]}, "top_over_the_lowest_form_eV": {"r²SCAN": 1.89}}], "lowest_route_in_any_direction": {"hops_in_a_repeat": 1, "repeat_A": 2.69, "highest_hop": 1, "migration_barrier_eV": {"r²SCAN": 1.89, "PBEsol": 2.03, "RPBE": 1.74}}}, {"defect": "the Rh interstitial", "searched": {"PET-MAD": {"starts": 40, "forms": 3, "paths": 820}, "r²SCAN": {"forms": 3, "paths": 1, "further_tops_looked_at": 4}}, "forms": [{"form": "A", "Rh_atom_farthest_off_a_site": {"neighbours_A": {"Rh": [2.32, 2.32, 2.32, 2.32, 2.32, 2.32]}, "next_atom_beyond_those_A": 3.26, "Voronoi_volume_A3": 12.1, "from_the_nearest_Rh_site_A": 1.9, "Bader_charge_e": -0.0}, "host_atoms_well_off_their_sites": 1, "over_the_lowest_form_eV": {"r²SCAN": 0.0}}, {"form": "B", "Rh_atom_farthest_off_a_site": {"neighbours_A": {"Rh": [2.17, 2.36, 2.36, 2.37, 2.37, 2.73, 2.86, 2.87, 2.88, 2.88]}, "next_atom_beyond_those_A": 3.76, "Voronoi_volume_A3": 12.3, "from_the_nearest_Rh_site_A": 1.09, "Bader_charge_e": -0.01}, "host_atoms_well_off_their_sites": 2, "over_the_lowest_form_eV": {"r²SCAN": 0.24}}], "formation_energy_eV": {"r²SCAN": 6.5, "PBEsol": 7.09, "RPBE": 6.0}, "main_hops": [{"hop": 1, "between_forms": ["B", "A"], "atoms_that_move_A": [["Rh", 0.82]], "Rh_at_the_top": {"neighbours_A": {"Rh": [2.18, 2.33, 2.34, 2.34, 2.35, 2.58]}, "next_atom_beyond_those_A": 2.95, "Voronoi_volume_A3": 12.1, "Bader_charge_e": -0.0}, "top_over_its_two_ends_eV": {"r²SCAN": [0.02, 0.26]}, "top_over_the_lowest_form_eV": {"r²SCAN": 0.26}}], "lowest_route_in_any_direction": {"hops_in_a_repeat": 2, "repeat_A": 3.8, "highest_hop": 1, "migration_barrier_eV": {"r²SCAN": 0.26, "PBEsol": 0.18, "RPBE": 0.2}}}], "at_the_boundary": [{"defect": "the Rh vacancy", "searched": {"PET-MAD": {"starts": 41, "forms": 9, "paths": 43}, "r²SCAN": {"forms": 8, "paths": 6}}, "forms": [{"form": "A", "emptiest_Rh_site_before_it_was_emptied": {"height_A": 0.52, "neighbours_A": {"Rh": [2.48, 2.52, 2.55, 2.58, 2.59, 2.6, 2.61, 2.64, 2.66]}, "next_atom_beyond_those_A": 3.45, "Voronoi_volume_A3": 14.0}, "nearest_atom_to_that_site_now_A": 2.19, "over_the_lowest_form_eV": {"r²SCAN": 0.0}}, {"form": "B", "emptiest_Rh_site_before_it_was_emptied": {"height_A": 0.85, "neighbours_A": {"Rh": [2.48, 2.52, 2.6, 2.62, 2.64, 2.68, 2.73, 2.77, 2.89, 2.91]}, "next_atom_beyond_those_A": 3.2, "Voronoi_volume_A3": 14.9}, "nearest_atom_to_that_site_now_A": 2.26, "over_the_lowest_form_eV": {"r²SCAN": 0.23}}, {"form": "C", "emptiest_Rh_site_before_it_was_emptied": {"height_A": 1.38, "neighbours_A": {"Rh": [2.55, 2.61, 2.63, 2.66, 2.68, 2.68, 2.72, 2.72, 2.73, 2.74, 2.91]}, "next_atom_beyond_those_A": 3.59, "Voronoi_volume_A3": 14.5}, "nearest_atom_to_that_site_now_A": 2.36, "over_the_lowest_form_eV": {"r²SCAN": 0.41}}, {"form": "D", "emptiest_Rh_site_before_it_was_emptied": {"height_A": 2.43, "neighbours_A": {"Rh": [2.59, 2.62, 2.66, 2.67, 2.67, 2.67, 2.68, 2.69, 2.69, 2.7, 2.71]}, "next_atom_beyond_those_A": 3.49, "Voronoi_volume_A3": 14.2}, "nearest_atom_to_that_site_now_A": 2.48, "over_the_lowest_form_eV": {"r²SCAN": 0.47}}, {"form": "E", "emptiest_Rh_site_before_it_was_emptied": {"height_A": 2.95, "neighbours_A": {"Rh": [2.58, 2.64, 2.67, 2.67, 2.67, 2.68, 2.68, 2.68, 2.69, 2.69, 2.71, 2.72]}, "next_atom_beyond_those_A": 3.76, "Voronoi_volume_A3": 13.5}, "nearest_atom_to_that_site_now_A": 2.45, "over_the_lowest_form_eV": {"r²SCAN": 0.53}}, {"form": "F", "emptiest_Rh_site_before_it_was_emptied": {"height_A": 3.41, "neighbours_A": {"Rh": [2.67, 2.68, 2.68, 2.68, 2.69, 2.69, 2.69, 2.7, 2.71, 2.72, 2.72, 2.77]}, "next_atom_beyond_those_A": 3.63, "Voronoi_volume_A3": 13.9}, "nearest_atom_to_that_site_now_A": 2.63, "over_the_lowest_form_eV": {"r²SCAN": 0.56}}, {"form": "G", "emptiest_Rh_site_before_it_was_emptied": {"height_A": 4.44, "neighbours_A": {"Rh": [2.67, 2.67, 2.67, 2.68, 2.68, 2.68, 2.68, 2.69, 2.69, 2.7, 2.7, 2.7]}, "next_atom_beyond_those_A": 3.79, "Voronoi_volume_A3": 13.7}, "nearest_atom_to_that_site_now_A": 2.59, "over_the_lowest_form_eV": {"r²SCAN": 0.6}}, {"form": "H", "emptiest_Rh_site_before_it_was_emptied": {"height_A": 1.9, "neighbours_A": {"Rh": [2.63, 2.64, 2.66, 2.67, 2.67, 2.68, 2.68, 2.69, 2.69, 2.74, 2.89, 3.2]}, "next_atom_beyond_those_A": 3.6, "Voronoi_volume_A3": 14.5}, "nearest_atom_to_that_site_now_A": 2.55, "over_the_lowest_form_eV": {"r²SCAN": 0.65}}], "formation_energy_eV": {"r²SCAN": 1.08, "PBEsol": 1.14, "RPBE": 0.96}, "main_hops": [{"hop": 1, "between_forms": ["A", "B"], "atoms_that_move_A": [["Rh", 1.96]], "Rh_at_the_top": {"height_A": 0.15, "neighbours_A": {"Rh": [2.57, 2.57, 2.6, 2.63, 2.65, 2.81, 2.87, 3.0, 3.13, 3.18]}, "next_atom_beyond_those_A": 3.25, "Voronoi_volume_A3": 17.1, "Bader_charge_e": 0.02}, "top_over_its_two_ends_eV": {"r²SCAN": [0.47, 0.23]}, "top_over_the_lowest_form_eV": {"r²SCAN": 0.47}}, {"hop": 2, "between_forms": ["A", "B"], "atoms_that_move_A": [["Rh", 2.22]], "Rh_at_the_top": {"height_A": 0.59, "neighbours_A": {"Rh": [2.41, 2.55, 2.55, 2.61, 2.63, 2.89, 2.98, 3.01, 3.08]}, "next_atom_beyond_those_A": 3.37, "Voronoi_volume_A3": 16.8, "Bader_charge_e": 0.02}, "top_over_its_two_ends_eV": {"r²SCAN": [0.52, 0.29]}, "top_over_the_lowest_form_eV": {"r²SCAN": 0.52}}, {"hop": 3, "between_forms": ["B", "C"], "atoms_that_move_A": [["Rh", 2.86]], "Rh_at_the_top": {"height_A": 0.59, "neighbours_A": {"Rh": [2.41, 2.52, 2.59, 2.65, 2.69, 2.75, 2.98]}, "next_atom_beyond_those_A": 3.18, "Voronoi_volume_A3": 17.1, "Bader_charge_e": 0.03}, "top_over_its_two_ends_eV": {"r²SCAN": [0.58, 0.4]}, "top_over_the_lowest_form_eV": {"r²SCAN": 0.81}}, {"hop": 4, "between_forms": ["A", "C"], "atoms_that_move_A": [["Rh", 2.32]], "Rh_at_the_top": {"height_A": 0.65, "neighbours_A": {"Rh": [2.45, 2.53, 2.56, 2.66, 2.67, 2.73]}, "next_atom_beyond_those_A": 3.01, "Voronoi_volume_A3": 16.6, "Bader_charge_e": 0.03}, "top_over_its_two_ends_eV": {"r²SCAN": [0.85, 0.44]}, "top_over_the_lowest_form_eV": {"r²SCAN": 0.85}}], "lowest_route_along_[-111]": {"hops_in_a_repeat": 4, "repeat_A": {"[-111]": 6.58, "[1-45]": 0.0}, "highest_hop": 2, "migration_barrier_eV": {"r²SCAN": 0.52, "PBEsol": 0.57, "RPBE": 0.49}}, "lowest_route_along_[1-45]": {"hops_in_a_repeat": 3, "repeat_A": {"[-111]": 4.39, "[1-45]": 4.11}, "highest_hop": 4, "migration_barrier_eV": {"r²SCAN": 0.85, "PBEsol": 0.91, "RPBE": 0.76}}}, {"defect": "the Rh interstitial", "searched": {"PET-MAD": {"starts": 83, "forms": 1, "paths": 17}, "r²SCAN": {"forms": 1, "paths": 2, "further_tops_looked_at": 3}}, "forms": [{"form": "A", "Rh_atom_farthest_off_a_site": {"height_A": 0.44, "neighbours_A": {"Rh": [2.38, 2.41, 2.42, 2.44, 2.46, 2.48, 2.54, 2.59, 2.6]}, "next_atom_beyond_those_A": 3.33, "Voronoi_volume_A3": 12.1, "from_the_nearest_Rh_site_A": 2.04, "Bader_charge_e": -0.03}, "host_atoms_well_off_their_sites": 1, "over_the_lowest_form_eV": {"r²SCAN": 0.0}}], "formation_energy_eV": {"r²SCAN": 1.77, "PBEsol": 1.87, "RPBE": 1.58}, "main_hops": [{"hop": 1, "between_forms": ["A", "A"], "atoms_that_move_A": [["Rh", 2.24], ["Rh", 2.13]], "Rh_at_the_top": {"height_A": 0.01, "neighbours_A": {"Rh": [2.38, 2.4, 2.48, 2.53, 2.58, 2.62, 2.68]}, "next_atom_beyond_those_A": 2.98, "Voronoi_volume_A3": 14.6, "Bader_charge_e": 0.03}, "top_over_its_two_ends_eV": {"r²SCAN": [0.86, 0.86]}, "top_over_the_lowest_form_eV": {"r²SCAN": 0.86}}, {"hop": 2, "between_forms": ["A", "A"], "atoms_that_move_A": [["Rh", 2.45], ["Rh", 2.2]], "Rh_at_the_top": {"height_A": 0.07, "neighbours_A": {"Rh": [2.63, 2.67, 2.67, 2.7, 2.73, 2.74, 2.75, 2.79, 2.88, 2.96, 2.99]}, "next_atom_beyond_those_A": 3.52, "Voronoi_volume_A3": 16.1, "Bader_charge_e": 0.01}, "top_over_its_two_ends_eV": {"r²SCAN": [1.2, 1.2]}, "top_over_the_lowest_form_eV": {"r²SCAN": 1.2}}], "lowest_route_along_[-111]": {"hops_in_a_repeat": 2, "repeat_A": {"[-111]": 6.58, "[1-45]": 0.0}, "highest_hop": 1, "migration_barrier_eV": {"r²SCAN": 0.86, "PBEsol": 0.9, "RPBE": 0.78}}, "lowest_route_along_[1-45]": {"hops_in_a_repeat": 2, "repeat_A": {"[-111]": 2.19, "[1-45]": 4.11}, "highest_hop": 2, "migration_barrier_eV": {"r²SCAN": 1.2, "PBEsol": 1.24, "RPBE": 1.07}}}], "result": {"in the perfect crystal": {"carried_in_r²SCAN_by": "the Rh vacancy", "activation_energy_eV": {"r²SCAN": 3.7, "PBEsol": 4.07, "RPBE": 3.44}}, "along [-111]": {"carried_in_r²SCAN_by": "the Rh vacancy", "activation_energy_eV": {"r²SCAN": 1.6, "PBEsol": 1.72, "RPBE": 1.45}}, "along [1-45]": {"carried_in_r²SCAN_by": "the Rh vacancy", "activation_energy_eV": {"r²SCAN": 1.94, "PBEsol": 2.06, "RPBE": 1.73}}, "easiest_direction_less_the_perfect_crystal_eV": {"r²SCAN": -2.1, "PBEsol": -2.36, "RPBE": -1.99}, "agreement": "The methods agree on the sign. In r²SCAN, PBEsol and RPBE the activation energy is lower along the boundary. They span 0.37 eV, or 16% of the largest.", "log10_rates": {"about": "The common logarithm of (kT/h) exp(−E/kT), per second, with that activation energy as E. The prefactor is assumed, and entropies and correlation are left out, so it may be off by a few powers of ten.", "at_100_C": {"easiest direction": {"r²SCAN": -8.7, "PBEsol": -10.3, "RPBE": -6.7, "spread": 3.6}, "perfect crystal": {"r²SCAN": -37.1, "PBEsol": -42.1, "RPBE": -33.6, "spread": 8.5}}, "at_400_C": {"easiest direction": {"r²SCAN": 1.2, "PBEsol": 0.3, "RPBE": 2.3, "spread": 2.0}, "perfect crystal": {"r²SCAN": -14.6, "PBEsol": -17.3, "RPBE": -12.6, "spread": 4.7}}}}, "structures": {"of": "the Rh vacancy, at the boundary, relaxed in r²SCAN", "cell_A": [[8.7772, -4.1051, 0.0], [2.1943, 8.2103, 0.0], [0.0, 0.0, 24.8754]], "boundary_at_z_A": 12.44, "symbols": "Rh Rh Rh Rh Rh Rh Rh Rh Rh Rh Rh Rh Rh Rh Rh Rh Rh Rh Rh Rh Rh Rh Rh Rh Rh Rh Rh Rh Rh Rh Rh Rh Rh Rh Rh Rh Rh Rh Rh Rh Rh Rh Rh Rh Rh Rh Rh Rh Rh Rh Rh Rh Rh Rh Rh Rh Rh Rh Rh Rh Rh Rh Rh Rh Rh Rh Rh Rh Rh Rh Rh Rh Rh Rh Rh Rh Rh Rh Rh Rh Rh Rh Rh Rh Rh Rh Rh Rh Rh Rh Rh Rh Rh Rh Rh Rh Rh Rh Rh Rh Rh Rh Rh Rh Rh Rh Rh Rh Rh Rh Rh Rh Rh Rh Rh Rh Rh Rh Rh Rh Rh Rh Rh Rh Rh Rh Rh Rh Rh Rh Rh Rh Rh Rh Rh Rh Rh Rh Rh Rh Rh Rh Rh", "lowest_form_A": [[2.66, 3.67, 0.52], [0.66, 5.29, 0.85], [0.54, 2.43, 1.38], [-1.68, 3.95, 1.9], [1.61, 3.95, 22.97], [1.64, 6.53, 23.5], [-0.44, 1.18, 24.03], [-0.63, 3.67, 24.35], [9.25, 3.67, 0.52], [7.24, 5.29, 0.85], [7.12, 2.43, 1.38], [4.9, 3.95, 1.9], [8.19, 3.95, 22.97], [8.22, 6.53, 23.5], [6.14, 1.18, 24.03], [5.96, 3.67, 24.35], [7.05, 7.78, 0.52], [5.04, 9.39, 0.85], [4.93, 6.53, 1.38], [2.71, 8.06, 1.9], [6.0, 8.06, 22.97], [6.02, 10.64, 23.5], [3.95, 5.29, 24.03], [3.76, 7.78, 24.35], [2.74, 5.44, 2.44], [2.73, 2.78, 2.95], [0.53, 4.25, 3.42], [0.54, 1.62, 3.95], [-1.65, 3.08, 4.45], [2.73, 4.54, 4.98], [0.54, 6.0, 5.48], [0.53, 3.38, 5.97], [0.53, 0.75, 6.51], [2.72, 6.32, 7.01], [2.72, 3.68, 7.51], [0.52, 5.14, 8.02], [0.52, 2.52, 8.52], [-1.67, 3.98, 9.08], [2.73, 5.43, 9.56], [2.7, 2.83, 10.08], [0.58, 4.28, 10.6], [0.52, 1.7, 11.04], [2.57, 6.82, 11.72], [-0.46, 4.55, 12.94], [1.69, 3.06, 13.05], [1.7, 5.7, 13.76], [3.88, 4.24, 14.24], [-0.5, 2.76, 14.8], [-0.52, 5.41, 15.37], [1.69, 3.94, 15.78], [1.66, 6.58, 16.33], [3.85, 5.12, 16.84], [-0.54, 3.65, 17.37], [1.65, 2.2, 17.88], [1.66, 4.83, 18.35], [1.65, 7.46, 18.9], [-0.54, 1.88, 19.39], [-0.54, 4.53, 19.89], [1.65, 3.07, 20.42], [1.65, 5.71, 20.92], [3.83, 4.24, 21.46], [-0.55, 2.77, 21.92], [-0.54, 5.43, 22.44], [9.32, 5.44, 2.44], [9.31, 2.78, 2.96], [7.11, 4.25, 3.42], [7.12, 1.62, 3.95], [4.93, 3.09, 4.46], [9.31, 4.55, 4.98], [7.12, 6.01, 5.49], [7.11, 3.37, 5.97], [7.12, 0.75, 6.51], [9.3, 6.33, 6.99], [9.3, 3.67, 7.5], [7.1, 5.14, 8.02], [7.11, 2.5, 8.53], [4.92, 3.98, 9.07], [9.32, 5.45, 9.51], [9.32, 2.76, 10.04], [7.16, 4.27, 10.55], [7.08, 1.73, 11.1], [9.17, 7.02, 11.63], [9.43, 4.52, 11.91], [6.14, 4.52, 12.93], [8.15, 2.92, 13.3], [8.24, 5.75, 13.81], [10.46, 4.24, 14.32], [6.04, 2.76, 14.84], [6.05, 5.42, 15.36], [8.24, 3.95, 15.84], [8.25, 6.59, 16.34], [10.44, 5.12, 16.85], [6.04, 3.66, 17.38], [8.23, 2.19, 17.89], [8.24, 4.84, 18.37], [8.23, 7.46, 18.91], [6.04, 1.88, 19.39], [6.04, 4.53, 19.9], [8.24, 3.07, 20.42], [8.23, 5.71, 20.93], [10.41, 4.24, 21.45], [6.03, 2.77, 21.92], [6.04, 5.43, 22.44], [7.13, 9.54, 2.44], [7.12, 6.88, 2.95], [4.92, 8.35, 3.42], [4.93, 5.73, 3.95], [2.74, 7.18, 4.47], [7.12, 8.65, 4.99], [4.93, 10.12, 5.48], [4.92, 7.49, 5.99], [4.92, 4.86, 6.51], [7.11, 10.44, 7.0], [7.12, 7.8, 7.51], [4.91, 9.26, 8.03], [4.9, 6.6, 8.54], [2.74, 8.08, 9.07], [7.1, 9.59, 9.53], [7.08, 6.88, 10.05], [4.95, 8.37, 10.55], [4.87, 5.75, 11.09], [6.86, 11.18, 11.68], [7.18, 8.66, 11.92], [3.89, 8.64, 12.9], [5.92, 7.0, 13.25], [6.02, 9.85, 13.83], [8.28, 8.35, 14.31], [3.84, 6.87, 14.82], [3.85, 9.54, 15.32], [6.05, 8.05, 15.82], [6.04, 10.69, 16.35], [8.24, 9.22, 16.86], [3.85, 7.77, 17.36], [6.04, 6.3, 17.88], [6.05, 8.94, 18.36], [6.03, 11.57, 18.9], [3.85, 6.0, 19.38], [3.85, 8.64, 19.89], [6.04, 7.18, 20.42], [6.04, 9.82, 20.93], [8.22, 8.35, 21.46], [3.83, 6.88, 21.92], [3.84, 9.54, 22.44]], "top_of_the_easiest_route_A": [[2.66, 3.67, 0.52], [0.66, 5.29, 0.85], [0.54, 2.43, 1.38], [-1.68, 3.95, 1.9], [1.61, 3.95, 22.97], [1.64, 6.53, 23.5], [-0.44, 1.18, 24.03], [-0.63, 3.67, 24.35], [9.25, 3.67, 0.52], [7.24, 5.29, 0.85], [7.12, 2.43, 1.38], [4.9, 3.95, 1.9], [8.19, 3.95, 22.97], [8.22, 6.53, 23.5], [6.14, 1.18, 24.03], [5.96, 3.67, 24.35], [7.05, 7.78, 0.52], [5.04, 9.39, 0.85], [4.93, 6.53, 1.38], [2.71, 8.06, 1.9], [6.0, 8.06, 22.97], [6.02, 10.64, 23.5], [3.95, 5.29, 24.03], [3.76, 7.78, 24.35], [2.75, 5.44, 2.43], [2.74, 2.78, 2.95], [0.54, 4.26, 3.41], [0.55, 1.62, 3.94], [-1.64, 3.09, 4.45], [2.75, 4.56, 4.97], [0.56, 6.02, 5.48], [0.55, 3.38, 5.96], [0.56, 0.75, 6.49], [2.75, 6.33, 7.0], [2.75, 3.69, 7.47], [0.57, 5.15, 8.02], [0.54, 2.52, 8.5], [-1.61, 4.0, 9.09], [2.79, 5.42, 9.54], [2.7, 2.75, 9.93], [0.63, 4.3, 10.61], [0.55, 1.76, 11.04], [2.56, 6.64, 11.78], [-0.5, 4.54, 12.94], [1.59, 3.03, 13.19], [1.63, 5.68, 13.83], [3.82, 4.22, 14.36], [-0.58, 2.74, 14.81], [-0.57, 5.4, 15.37], [1.63, 3.92, 15.84], [1.63, 6.56, 16.35], [3.82, 5.11, 16.88], [-0.57, 3.64, 17.38], [1.62, 2.18, 17.89], [1.63, 4.82, 18.38], [1.63, 7.45, 18.9], [-0.56, 1.88, 19.39], [-0.56, 4.52, 19.9], [1.64, 3.06, 20.42], [1.63, 5.71, 20.93], [3.82, 4.24, 21.46], [-0.56, 2.77, 21.92], [-0.55, 5.43, 22.44], [9.33, 5.44, 2.43], [9.32, 2.78, 2.96], [7.12, 4.26, 3.42], [7.14, 1.63, 3.95], [4.95, 3.09, 4.45], [9.33, 4.56, 4.98], [7.14, 6.03, 5.49], [7.14, 3.39, 5.97], [7.15, 0.76, 6.51], [9.33, 6.34, 6.99], [9.34, 3.69, 7.5], [7.14, 5.16, 8.03], [7.15, 2.52, 8.53], [4.97, 3.98, 9.11], [9.35, 5.48, 9.51], [9.37, 2.78, 10.03], [7.22, 4.3, 10.56], [7.12, 1.76, 11.08], [9.13, 7.0, 11.66], [9.52, 4.49, 11.92], [6.04, 4.43, 12.87], [8.12, 2.93, 13.3], [8.2, 5.69, 13.79], [10.43, 4.21, 14.34], [6.0, 2.73, 14.83], [6.01, 5.4, 15.34], [8.21, 3.93, 15.84], [8.2, 6.57, 16.34], [10.4, 5.11, 16.86], [6.01, 3.65, 17.38], [8.21, 2.18, 17.89], [8.22, 4.82, 18.37], [8.21, 7.45, 18.91], [6.02, 1.88, 19.39], [6.02, 4.53, 19.9], [8.22, 3.07, 20.42], [8.22, 5.71, 20.93], [10.4, 4.24, 21.46], [6.02, 2.77, 21.92], [6.03, 5.43, 22.44], [7.14, 9.55, 2.43], [7.13, 6.89, 2.95], [4.93, 8.36, 3.41], [4.94, 5.72, 3.95], [2.75, 7.19, 4.46], [7.14, 8.66, 4.98], [4.95, 10.12, 5.47], [4.94, 7.49, 5.96], [4.95, 4.87, 6.5], [7.14, 10.46, 6.98], [7.15, 7.81, 7.5], [4.95, 9.26, 7.98], [4.95, 6.63, 8.52], [2.78, 8.09, 9.08], [7.15, 9.61, 9.51], [7.12, 6.94, 10.04], [4.99, 8.42, 10.54], [4.98, 5.87, 11.05], [5.92, 12.0, 11.85], [7.21, 8.84, 11.91], [3.84, 8.6, 12.87], [5.94, 7.02, 13.22], [5.98, 9.86, 13.79], [8.22, 8.32, 14.3], [3.83, 6.85, 14.8], [3.81, 9.52, 15.32], [6.02, 8.04, 15.82], [6.01, 10.67, 16.36], [8.2, 9.2, 16.86], [3.82, 7.76, 17.37], [6.01, 6.29, 17.87], [6.02, 8.93, 18.37], [6.01, 11.56, 18.91], [3.83, 5.99, 19.4], [3.83, 8.63, 19.9], [6.02, 7.17, 20.42], [6.02, 9.81, 20.93], [8.21, 8.34, 21.46], [3.82, 6.87, 21.92], [3.84, 9.54, 22.44]]}, "run_times": ["search for forms and paths on the learned potential PET-MAD, 3 runs (143 to 145 atoms): 98 to 1,694 s each on 16 vCPUs (AMD EPYC).", "r²SCAN relaxations of forms, paths and saddles in the DFT code, 24 runs (107 to 145 atoms): 270 to 7,667 s each on 8 vCPUs (AMD EPYC, Intel Xeon).", "search for forms and paths on the learned potential PET-MAD, 16 runs (107 to 145 atoms): 2 to 1,868 s each on 8 vCPUs (AMD EPYC, Intel Xeon).", "r²SCAN single point, with a search for lower electronic states, in the DFT code, 17 runs (107 to 144 atoms): 33 to 59 s each on one H200.", "PBEsol stresses of the perfect crystal, for its lattice, in the DFT code (1 atoms): 6 s on 16 vCPUs (AMD EPYC).", "PBEsol single point, with a search for lower electronic states, in the DFT code, 6 runs (143 to 144 atoms): 23 to 30 s each on one H200.", "RPBE stresses of the perfect crystal, for its lattice, in the DFT code (1 atoms): 5 s on 16 vCPUs (AMD EPYC).", "RPBE single point, with a search for lower electronic states, in the DFT code, 6 runs (143 to 144 atoms): 24 to 30 s each on one H200.", "r²SCAN relaxations of forms, paths and saddles in the DFT code (145 atoms): 9,977 s on 32 vCPUs (AMD EPYC).", "r²SCAN single point, with a search for lower electronic states, in the DFT code, 2 runs (145 atoms): 1,254 to 2,123 s each on 16 vCPUs (AMD EPYC, Intel Xeon).", "r²SCAN single point, with a search for lower electronic states, in the DFT code, 3 runs (109 to 145 atoms): 35 to 61 s each on one H100.", "PBEsol single point, with a search for lower electronic states, in the DFT code, 2 runs (145 atoms): 437 to 587 s each on 16 vCPUs (AMD EPYC).", "PBEsol single point, with a search for lower electronic states, in the DFT code (145 atoms): 24 s on one H100.", "RPBE single point, with a search for lower electronic states, in the DFT code, 2 runs (145 atoms): 902 to 959 s each on 16 vCPUs (AMD EPYC 9755, Intel Xeon 6975P-C).", "RPBE single point, with a search for lower electronic states, in the DFT code (145 atoms): 29 s on one H100.", "PBEsol single point, with a search for lower electronic states, in the DFT code, 5 runs (107 to 109 atoms): 139 to 403 s each on 8 vCPUs (AMD EPYC).", "RPBE single point, with a search for lower electronic states, in the DFT code, 5 runs (107 to 109 atoms): 245 to 458 s each on 8 vCPUs (AMD EPYC)."]}